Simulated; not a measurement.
{"formula": "Fr2NbAt6", "space_group": "I4/mmm", "property": "relaxed structure and formation energy", "method": {"name": "r²SCAN+rVV10", "program": "our DFT code", "known_error": "On compounds with a large volume per atom in our tests, it missed measured formation enthalpies by 0.06 eV per atom and volumes by 1.7% on average."}, "notes": ["A learned potential took the relaxation's first steps, and DFT finished it. No distortion of lower symmetry was looked for, except any that an order of spins or orbitals brings, so the crystal may be unstable against one.", "The values with spin–orbit coupling rest on a further run, with no atom moved and the spins started along c. All the others leave it out. In our tests on six compounds, our DFT code and VASP differed by 0.01 eV per atom on average in the coupling's effect on the formation energy.", "The hull is built from a list of measured and predicted phases of these elements, in the same method. Most of those were relaxed by a learned potential and then loosely by DFT, which in a few left the potential's cell as it was.", "A label such as At1 counts that element's sites, in the structure's order.", "Nearly all the compounds of At and Fr from which the hull is built are copies of like elements' compounds, so a missing competing phase is likelier than usual.", "Spin–orbit coupling, left out unless a result names it, is strong in At. In our r²SCAN tests it raised four astatides' formation energies by 0.2 eV per At atom, lowered KAtF₄'s by as much, and narrowed the astatides' gaps by up to 0.9 eV.", "Astatine and francium have no stable isotopes, so this crystal is radioactive.", "Its gap is called direct or indirect in the zone of the magnetic cell, which is twice as large as the crystal's primitive cell and folds its bands.", "Its band edges weren't searched for again with spin–orbit coupling, so its gap with that may be too wide. Its two gaps alone don't show whether spin–orbit coupling has inverted the bands.", "r²SCAN+rVV10 can choose the wrong magnetic order, or give one to a crystal that really has none."], "caution": "Some of these results are doubtful; see the notes after them.", "values": {"formation_energy_eV_per_atom": -0.906, "energy_above_hull_meV_per_atom": 0, "band_gap_eV": 0.23, "gap_is_direct": true, "least_direct_gap_eV": 0.23, "density_g_per_cm3": 7.2, "volume_Å3_per_atom": 46.08, "magnetic_order": "antiferromagnetic", "kind_of_order_is_decided_in_this_method": true, "net_moment_μB_per_formula_unit": 0.0, "formation_energy_with_spin_orbit_eV_per_atom": -0.805, "band_gap_with_spin_orbit_eV": 0.07, "dimensions_of_bonding": 3, "is_polar": false, "nearest_neighbours_Å": {"Nb–At": 2.87, "Fr–At": 4.15}, "neighbours": {"Fr": "12 At (8 at 4.15 and 4 at 4.27 Å) [FrAt₁₂ cuboctahedron]", "Nb": "6 At (2 at 2.87 and 4 at 2.93 Å) [NbAt₆ octahedron]", "At1": "1 Nb at 2.87 Å and 4 Fr at 4.27 Å", "At2": "1 Nb at 2.93 Å and 4 Fr at 4.15 Å"}, "lowest_mixture_of_other_formulas": [{"formula": "FrNbAt6", "space_group": "C2/c", "share_of_atoms": 0.444, "formation_energy_eV_per_atom": -0.615, "structure_is_by_analogy": true}, {"formula": "Fr3Nb2At9", "space_group": "P6_3/mmc", "share_of_atoms": 0.389, "formation_energy_eV_per_atom": -0.885, "structure_is_by_analogy": true}, {"formula": "FrAt", "space_group": "Pm-3m", "share_of_atoms": 0.167, "formation_energy_eV_per_atom": -1.557, "structure_is_by_analogy": true}], "energy_above_that_mixture_meV_per_atom": -29}, "structure": {"cell": {"a": 8.545, "c": 11.36}, "sites": [["Fr", "4d", 0, 0.5, 0.25], ["Nb", "2a", 0, 0, 0], ["At", "4e", 0, 0, 0.2531], ["At", "8h", 0.2426, 0.2426, 0]], "relaxed_in": "r²SCAN+rVV10", "before_relaxation": {"source": "a guess, made by putting other elements into another crystal's structure, with its cell estimated from like compounds, by learned potentials and a fit to DFT's volumes", "space_group": "Fm-3m", "cell": {"a": 12.03}, "sites": [["Fr", "8c", 0.25, 0.25, 0.25], ["Nb", "4a", 0, 0, 0], ["At", "24e", 0.2419, 0, 0]]}}, "notes_on_the_results": {"notes": ["The crystal's relaxation began in space group Fm-3m with 9 atoms in the primitive cell, and didn't keep that symmetry.", "The formation energy is relative to bcc Fr (a calculated form, as the solid has never been made), bcc Nb and solid At₂ (a calculated form, as the solid has never been made).", "Another structure of this formula, one built by analogy with a form of Cs₂NbI₆, in space group Fm-3m, lies 2 meV per atom above the crystal, which counts as a tie, and has nearly the same volume.", "Calculated moments can open a gap as narrow as this crystal's in one that is really a metal, as r²SCAN's do in TaSe₂, though a real gap may also be wider."]}, "run_times": {"relaxation_and_ground_state": ["The learned potential PET-MAD, first guess at the structure, which DFT may not use (9 atoms): 14 s on 4 vCPUs (AMD EPYC).", "Our DFT code, r²SCAN+rVV10 single point, 5 runs (9 atoms): from 31 s (5×5×5 k-mesh, light settings) to 66 s (128 k-points, spin-polarised, light settings) on 4 vCPUs (Intel Xeon), summing to 4.4 min.", "Our DFT code, r²SCAN+rVV10 single point, 3 runs (18 atoms, spin-polarised, light settings): from 40 s to 75 s (both of those: 54 k-points) on 16 vCPUs (Intel Xeon), summing to 2.9 min.", "Our DFT code, r²SCAN+rVV10 relaxation, 5 runs (spin-polarised): from 82 s (9 atoms, 6×6×6 k-mesh, 2 steps) to 4.7 min (9 atoms, 5×5×5 k-mesh, 18 steps) on 16 vCPUs (Intel Xeon), summing to 16 min.", "Our DFT code, r²SCAN+rVV10 relaxation, unconverged (18 atoms, 64 k-points, spin-polarised, 30 steps): 21 min on 16 vCPUs (Intel Xeon).", "Our DFT code, r²SCAN+rVV10 single point with band energies, 4 runs (18 atoms, spin-polarised): from 81 s (54 k-points, bands at 7 k-points) to 2.5 min (54 k-points, bands at 44 k-points) on 16 vCPUs (Intel Xeon), summing to 8.2 min.", "Our DFT code, r²SCAN+rVV10+SOC single point with band energies (18 atoms, 3×3×3 k-mesh, bands at 9 k-points): 12 min on 16 vCPUs (Intel Xeon).", "Together these used 16 vCPU-hours."]}}